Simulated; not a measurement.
{"material": "amorphous Al₅₂Sc₂₇Mg₂₁ oxide", "family": "silicate, aluminate and oxynitride glasses", "design": {"Al": 52, "Mg": 21, "Sr": 0, "La": 0, "Y": 0, "Sc": 27, "Ta": 0, "Ti": 0, "nitrogen": 0}, "nominal_atomic_percent": {"Al": 21.71, "Sc": 11.27, "Mg": 8.77, "O": 58.25}, "method": "One small cell of this glass, which a learned potential quenched from the melt. r²SCAN in the DFT code relaxed the atoms without spin, in a cell whose volume the potential had set, and HSE06 was run on the result. A gap lies between a cell's highest filled and lowest empty levels at Γ, so tail and defect states count. The formation energy is from the elements' crystals and O₂ and N₂ molecules, with no correction. The quench is many orders of magnitude faster than any real melt's, and the glass has no hydrogen or pores, so a deposited film may be denser or lighter. This composition may crystallise or unmix when it is really melted.", "check_against_measurements": "None of these values has been checked against measurements.", "atoms_in_the_cell": {"Al": 17, "Mg": 7, "O": 46, "Sc": 9}, "shows_crystalline_order": false, "formation_energy_ev_per_atom": -3.227, "r2scan_gap_ev": 4.319, "hse06_gap_ev": 5.394, "relaxation": {"converged": true, "steps": 6, "energy_change_ev": -0.081, "largest_force_left_ev_per_angstrom": 0.059}, "structure_from_the_learned_potential": {"cubic_cell_side_angstrom": 9.72, "positions_angstrom": {"Al": [[3.06, 5.074, 0.01], [8.275, 0.119, 8.092], [1.095, 1.969, 5.006], [6.081, 2.166, 7.938], [7.021, 6.853, 3.637], [4.285, 7.442, 2.028], [0.583, 8.587, 6.331], [6.792, 3.806, 0.001], [7.533, 7.176, 6.669], [3.279, 4.339, 4.976], [3.288, 0.438, 3.161], [1.28, 1.072, 8.795], [0.5, 1.359, 2.316], [2.07, 3.583, 7.393], [6.634, 7.61, 9.506], [1.329, 7.82, 3.18], [2.708, 6.688, 7.143]], "Mg": [[0.133, 6.07, 8.428], [4.814, 4.721, 2.393], [5.1, 5.425, 7.589], [1.776, 4.943, 2.172], [8.079, 0.133, 3.572], [0.363, 3.318, 0.203], [4.613, 7.345, 5.025]], "O": [[6.347, 6.935, 7.934], [5.111, 1.436, 6.785], [0.784, 9.253, 2.344], [8.623, 5.776, 6.738], [2.008, 5.123, 4.076], [3.639, 6.255, 8.569], [6.617, 7.42, 5.235], [2.563, 2.872, 5.831], [0.516, 6.607, 2.213], [1.547, 5.19, 6.884], [5.892, 2.175, 0.032], [4.569, 3.684, 4.024], [9.631, 3.588, 2.185], [6.582, 4.689, 1.461], [0.733, 2.62, 8.029], [3.397, 3.652, 8.535], [6.282, 3.944, 8.0], [3.44, 8.129, 6.352], [8.511, 8.698, 6.741], [5.295, 6.592, 3.236], [9.358, 1.444, 4.02], [4.273, 0.797, 1.76], [8.465, 4.154, 9.328], [0.661, 7.65, 4.82], [1.184, 7.555, 7.594], [6.684, 1.5, 3.299], [1.419, 1.728, 0.744], [3.374, 3.768, 1.352], [1.984, 1.602, 3.44], [8.509, 0.855, 1.584], [8.298, 6.923, 0.149], [9.705, 3.486, 5.348], [5.441, 8.149, 0.951], [4.22, 0.47, 4.612], [3.38, 6.115, 1.479], [2.965, 0.823, 8.499], [1.254, 0.504, 6.122], [7.7, 8.18, 2.68], [0.054, 9.604, 8.948], [7.192, 9.284, 9.34], [7.771, 1.717, 7.699], [7.097, 3.189, 5.471], [1.257, 5.053, 0.077], [3.093, 8.307, 3.082], [8.151, 5.451, 3.684], [4.004, 5.625, 5.97]], "Sc": [[8.681, 5.403, 1.58], [8.367, 3.606, 7.008], [8.2, 3.177, 3.807], [0.305, 5.532, 5.095], [3.589, 2.083, 0.353], [3.397, 0.371, 6.519], [6.3, 0.559, 1.372], [5.475, 2.099, 4.809], [9.08, 8.663, 1.039]]}}, "structure_relaxed_by_dft": {"cubic_cell_side_angstrom": 9.72, "positions_angstrom": {"Al": [[3.036, 5.079, 0.012], [8.275, 0.112, 8.097], [1.112, 1.96, 5.002], [6.088, 2.154, 7.932], [7.011, 6.848, 3.617], [4.262, 7.452, 2.022], [0.581, 8.584, 6.334], [6.805, 3.808, 9.716], [7.535, 7.147, 6.684], [3.299, 4.323, 4.972], [3.292, 0.458, 3.159], [1.283, 1.074, 8.776], [0.484, 1.423, 2.306], [2.083, 3.575, 7.384], [6.63, 7.607, 9.51], [1.301, 7.857, 3.171], [2.716, 6.692, 7.156]], "Mg": [[0.149, 6.069, 8.434], [4.798, 4.729, 2.385], [5.079, 5.397, 7.612], [1.763, 4.943, 2.183], [8.115, 0.124, 3.549], [0.359, 3.315, 0.199], [4.651, 7.274, 5.069]], "O": [[6.341, 6.915, 7.943], [5.137, 1.415, 6.77], [0.697, 9.29, 2.387], [8.639, 5.759, 6.748], [2.02, 5.107, 4.087], [3.635, 6.262, 8.583], [6.643, 7.386, 5.237], [2.579, 2.862, 5.827], [0.518, 6.611, 2.229], [1.559, 5.192, 6.887], [5.9, 2.171, 0.029], [4.586, 3.669, 4.013], [9.643, 3.552, 2.187], [6.545, 4.743, 1.41], [0.723, 2.633, 8.021], [3.388, 3.666, 8.541], [6.282, 3.93, 8.002], [3.457, 8.109, 6.339], [8.509, 8.68, 6.757], [5.268, 6.611, 3.25], [9.357, 1.46, 4.029], [4.3, 0.831, 1.776], [8.468, 4.156, 9.336], [0.657, 7.646, 4.822], [1.191, 7.555, 7.591], [6.7, 1.505, 3.311], [1.419, 1.731, 0.726], [3.348, 3.762, 1.348], [1.983, 1.623, 3.417], [8.482, 0.879, 1.567], [8.301, 6.932, 0.155], [9.713, 3.493, 5.358], [5.436, 8.148, 0.957], [4.203, 0.496, 4.617], [3.375, 6.1, 1.493], [2.963, 0.854, 8.472], [1.28, 0.485, 6.11], [7.669, 8.193, 2.672], [0.056, 9.612, 8.939], [7.184, 9.284, 9.34], [7.779, 1.709, 7.7], [7.104, 3.186, 5.496], [1.233, 5.063, 0.1], [3.053, 8.348, 3.03], [8.136, 5.439, 3.635], [4.009, 5.591, 5.991]], "Sc": [[8.7, 5.411, 1.566], [8.381, 3.592, 7.0], [8.201, 3.171, 3.838], [0.338, 5.531, 5.103], [3.578, 2.094, 0.36], [3.429, 0.342, 6.535], [6.316, 0.561, 1.368], [5.475, 2.081, 4.8], [9.072, 8.687, 1.035]]}}, "run_times": ["a learned potential's quench at 7 K/ps in LAMMPS, 4 melts to a run, 4 runs (400 atoms): 3,688 to 4,239 s each on 4 vCPUs (AMD EPYC).", "a learned potential's quench of 6 small cells in LAMMPS (79 atoms): 273 s on 4 vCPUs (AMD EPYC).", "r²SCAN relaxation, 6 runs (79 atoms): 13 to 31 s each on 16 vCPUs (AMD EPYC, Intel Xeon).", "r²SCAN single point, 6 runs (79 atoms): 6 to 11 s each on 16 vCPUs (AMD EPYC, Intel Xeon).", "HSE06 single point, 6 runs (79 atoms): 11 to 28 s each on 16 vCPUs (AMD EPYC, Intel Xeon)."]}